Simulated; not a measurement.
{"material": "I-42d ZnGeAs₂(110) on P6₁ In₂Se₃(10-10)", "family": "junctions of semiconductors and insulators", "design": {"substrate": "In2Se3", "film": "ZnGeAs2", "fit": 1}, "method": "One abrupt interface between two stoichiometric slabs in vacuum, at 0 K, with the film strained to the substrate. Indices are on the axes of each space group's standard setting. Each crystal was relaxed beforehand in r²SCAN+rVV10 in VASP. The learned potential PET-MAD ranked its faces and endings, and with D3 chose the arrangement, and but for magnetic metals and some other magnets set the film's thinning and inner displacements and each slab's far face, which DFT holds as they are. r²SCAN+rVV10 in our DFT code (PAW, 480 eV, dipole correction) relaxed up to 6 Å on each side of the interface, and the same atoms of each slab alone, for up to three pairs of endings. The values are those of the pair with the highest work of separation less the cost of its two cuts, which is the potential's less what the bare slabs gain in DFT. Band edges are those of the unstrained bulk crystals in HSE06, plus any spin–orbit shift from r²SCAN in VASP, lined up by the atoms' potentials in each slab's middle, and followed to the interface along any field there.", "check_against_measurements": {"summary": "The valence offsets were compared with published measurements on 103 pairs, whatever face was measured, and the conduction offsets on 40, many of them derived from measured gaps. They were 0.91 and 0.93 eV off (root mean square). Half of the valence offsets were within 0.38 eV, but 19 missed by over 1 eV, and the worst by 3.9 eV. Sorted afterwards, those with a face that is said to be made neutral by a partly filled plane, or with a warning of a field, did no better than predicting no change, and those with a gap of over 6 eV were about 1.2 eV off. The work and the dipole are unchecked. About a fifth of the library was added after this comparison: most of its magnets, ordered alloys and semimetals, every crystal of over 24 atoms, and those with Pr, Nd or a noble gas.", "properties": {"valence offset": {"bar": "missed, with a mean error in a change of 0.92 eV, against a bar of 0.35 and 1.76 for predicting no change", "least_change_taken_as_resolved": "0.95 eV"}, "conduction offset": {"bar": "missed, with a mean error in a change of 0.70 eV, against a bar of 0.35 and 1.42 for predicting no change", "least_change_taken_as_resolved": "0.95 eV"}}}, "known_limit": "Our DFT code often warns that a k-mesh, which is shifted off Γ, lacks the crystal's symmetry. For 107 bulk crystals with that warning, the HSE06 gaps were within 0.1 eV of VASP's. Its effect on the slabs is untested.", "warnings": ["Only those faces of In₂Se₃ that have small cells were tried, so it may have one of lower energy.", "Nothing tests how far the two crystals would react in time, or whether this interface could be grown. Other faces, endings or oxygen contents can give very different values."], "substrate": {"formula": "In2Se3", "space_group": "P6_1", "lattice_lengths_A": [7.203, 7.203, 19.316], "face": "(10-10)", "cells_in_the_ending": 1, "outer_planes_before_relaxing": "In₂Se₄, In₂Se₂ at 0.4 Å, Se₃ at 2.0 Å, In₄Se at 2.3 Å", "on_the_relaxed_bare_face": "each element's outermost atom lies at a depth of 0.0 Å for Se and 1.0 Å for In", "hse06_gap_eV": 1.86, "r2scan_rvv10_gap_without_spin_orbit_coupling_eV": 1.48, "spin_orbit_coupling_included": true, "bare_ionisation_energy_eV": 6.31, "bare_electron_affinity_eV": 4.45}, "film": {"formula": "ZnGeAs2", "space_group": "I-42d", "lattice_lengths_A": [5.655, 5.655, 11.166], "face": "(110)", "cells_in_the_ending": 1, "outer_planes_before_relaxing": "ZnGeAs₂, ZnGeAs₂ at 2.0 Å", "on_the_relaxed_bare_face": "each element's outermost atom lies at a depth of 0.0 Å for As, 0.8 Å for Zn and 0.8 Å for Ge", "note": "The lattice lengths are the unstrained crystal's, and the bare levels the strained film's.", "hse06_gap_eV": 1.02, "r2scan_rvv10_gap_without_spin_orbit_coupling_eV": 0.65, "spin_orbit_coupling_included": true, "bare_ionisation_energy_eV": 5.16, "bare_electron_affinity_eV": 4.14}, "fit": "3 cells of ZnGeAs₂(110) on 1 of In₂Se₃(10-10), with [1-11] along [1-210], in 139.1 Å² and 264 atoms; the film is strained by +5.0% and −1.0% in the plane and −1.2% along its normal", "values": {"valence_offset_eV": 0.96, "conduction_offset_eV": 0.12, "work_of_separation_J_per_m2": 0.65, "shortest_distance_across_A": 2.39, "interface_dipole_eV": -0.19, "alignment": "between types I and II, as the two conduction edges are nearly level"}, "standard_errors": {}, "definitions": {"valence_offset_eV": "The film's valence edge less the substrate's.", "conduction_offset_eV": "The film's conduction edge less the substrate's.", "work_of_separation_J_per_m2": "The energy to part the interface into two relaxed slabs, with the film still strained.", "shortest_distance_across_A": "The shortest distance between an atom of the substrate and one of the film.", "interface_dipole_eV": "How far joining raises the film's levels against the substrate's, from where a common vacuum level puts them."}, "search": ["the learned potential PET-MAD, with D3's dispersion, relaxed 64 placings of 2 pairs of endings, and has a work of separation of 0.77 J/m² for this one", "In₂Se₃ ends, before relaxing and in one cell of its face, in In₂Se₄, In₂Se₂ at 0.4 Å, Se₃ at 2.0 Å, In₄Se at 2.3 Å", "ZnGeAs₂ ends, before relaxing and in one cell of its face, in ZnGeAs₂, ZnGeAs₂ at 2.0 Å"], "other_endings": ["in the same DFT with In₂Se₃ ending in Se₂, In₂Se at 0.5 Å, In₂Se₂ at 2.3 Å, In₂Se₄ at 2.6 Å (the cut goes through a plane of Se₃, and leaves it partly filled, with Se₂), which ranks 0.14 J/m² behind: valence offset +0.76 eV, conduction offset −0.08 eV, dipole +0.02 eV and work of separation 0.53 J/m², with a bare ionisation energy of 5.90 eV for In₂Se₃ and Ge–Se nearest across (its joined cell's furthest atom, of Se, moved 1.19 Å)"], "bonding": "shortest distance across 2.39 Å (As–Se, the film's atom first); contacts within 1.17 times their covalent radii and 0.7 Å of both atoms' shortest: As–Se 1.4 per nm² at 2.39–2.44 Å, Zn–Se 1.4 per nm² at 2.47–2.57 Å, Ge–Se 0.7 per nm² at 2.49 Å, As–In 2.2 per nm² at 2.60–2.66 Å, Ge–In 0.7 per nm² at 2.71 Å", "structure": {"cell_A": [[7.203, 0.0, 0.0], [0.0, 19.316, 0.0], [0.0, 0.0, 61.44]], "symbols": "Se Se Se In Se In In In Se Se Se Se Se In In In In Se Se Se Se Se In In In Se In Se Se Se Se Se Se In Se In In In Se Se Se Se Se In In In In Se Se Se Se Se In In In Se In Se Se Se Se Se Se In Se In In In Se Se Se Se Se In In In In Se Se Se Se Se In In In Se In Se Se Se Se Se Se In Se In In In Se Se Se Se Se In In In In Se Se Se Se Se In In In Se In Se Se Se As Zn Ge As As Zn Ge As As Zn Ge As As Zn Ge As As Zn Ge As As Zn Ge As As Zn Ge As As Zn Ge As As Zn Ge As As Zn Ge As As Zn Ge As As Zn Ge As As Zn Ge As As Zn Ge As As Zn Ge As As Zn Ge As As Zn Ge As As Zn Ge As As Zn Ge As As Zn Ge As As Zn Ge As As Zn Ge As As Zn Ge As As Zn Ge As As Zn Ge As As Zn Ge As As Zn Ge As As Zn Ge As As Zn Ge As As Zn Ge As As Zn Ge As As Zn Ge As As Zn Ge As As Zn Ge As As Zn Ge As As Zn Ge As", "substrate_atoms": 120, "positions_from_the_learned_potential_A": [[2.48, 18.68, 7.35], [4.63, 10.37, 7.21], [2.42, 6.29, 7.22], [2.98, 3.97, 7.88], [5.3, 15.63, 7.51], [4.66, 0.6, 7.95], [4.36, 12.81, 7.93], [2.75, 16.02, 8.04], [5.07, 2.86, 6.95], [2.02, 13.69, 7.35], [5.8, 6.84, 9.12], [1.23, 9.59, 9.3], [1.25, 2.77, 9.36], [1.19, 6.95, 9.38], [5.76, 9.68, 9.39], [1.43, 19.25, 9.76], [6.25, 16.29, 9.76], [6.12, 12.7, 9.88], [5.99, 19.05, 9.91], [1.54, 16.51, 10.33], [5.13, 3.63, 11.32], [2.16, 12.81, 11.49], [4.76, 6.54, 11.49], [2.56, 3.28, 11.6], [2.27, 10.16, 11.61], [2.17, 6.09, 11.64], [4.66, 13.39, 11.81], [4.6, 16.05, 11.76], [2.92, 0.42, 11.83], [4.71, 9.37, 11.81], [6.08, 18.99, 13.58], [0.73, 10.05, 13.69], [6.27, 6.39, 13.7], [6.08, 3.75, 13.72], [1.41, 15.77, 13.75], [1.29, 0.53, 13.82], [1.05, 12.89, 13.9], [6.03, 16.11, 13.97], [1.4, 3.17, 13.97], [5.69, 13.27, 14.14], [2.24, 6.83, 15.4], [4.87, 9.61, 15.59], [4.67, 2.9, 15.69], [4.79, 6.97, 15.76], [2.23, 9.67, 15.79], [4.98, 0.01, 15.93], [2.41, 16.63, 15.95], [2.53, 12.55, 16.02], [2.33, 19.27, 16.13], [4.96, 16.49, 16.31], [1.51, 3.61, 17.57], [5.8, 12.83, 17.74], [1.17, 6.45, 17.75], [6.15, 3.23, 17.82], [5.92, 10.19, 17.9], [5.79, 6.12, 17.97], [1.12, 13.41, 17.99], [0.93, 16.05, 18.01], [6.48, 0.39, 18.03], [1.12, 9.34, 18.14], [2.48, 18.99, 19.82], [4.33, 10.05, 19.93], [2.67, 6.39, 19.94], [2.48, 3.75, 19.96], [5.01, 15.77, 19.98], [4.89, 0.53, 20.06], [4.65, 12.89, 20.13], [2.43, 16.11, 20.2], [5.0, 3.17, 20.21], [2.09, 13.27, 20.38], [5.84, 6.83, 21.64], [1.27, 9.61, 21.83], [1.07, 2.9, 21.93], [1.19, 6.97, 22.0], [5.83, 9.67, 22.03], [1.38, 0.01, 22.17], [6.01, 16.63, 22.19], [6.14, 12.55, 22.26], [5.93, 19.27, 22.37], [1.36, 16.49, 22.55], [5.12, 3.61, 23.81], [2.2, 12.83, 23.98], [4.77, 6.45, 23.99], [2.55, 3.23, 24.06], [2.31, 10.19, 24.13], [2.19, 6.12, 24.21], [4.72, 13.41, 24.23], [4.53, 16.05, 24.25], [2.87, 0.39, 24.26], [4.73, 9.34, 24.37], [6.02, 18.98, 26.01], [0.99, 10.05, 26.36], [6.45, 6.42, 26.07], [6.12, 3.79, 26.17], [1.33, 15.86, 26.16], [1.23, 0.53, 26.26], [0.99, 12.97, 26.29], [5.96, 16.13, 26.44], [1.41, 3.14, 26.47], [5.66, 13.25, 26.63], [2.64, 6.57, 27.88], [5.21, 9.75, 28.04], [4.71, 2.86, 28.11], [5.09, 7.11, 28.13], [2.69, 10.37, 28.27], [4.81, 19.22, 28.31], [2.2, 16.66, 28.43], [2.42, 13.01, 28.49], [2.2, 19.28, 28.64], [4.8, 16.47, 28.76], [1.45, 3.36, 30.31], [5.45, 12.86, 30.3], [2.13, 6.02, 30.3], [5.89, 3.41, 30.35], [6.05, 10.34, 30.41], [6.58, 6.2, 30.14], [0.76, 13.45, 30.49], [0.98, 16.02, 30.74], [6.16, 0.65, 30.42], [1.56, 9.27, 30.37], [5.17, 2.99, 54.49], [0.11, 3.85, 53.75], [2.58, 7.26, 53.69], [0.42, 6.27, 54.28], [4.09, 6.09, 52.21], [4.13, 3.65, 52.33], [6.45, 6.93, 52.23], [1.72, 2.93, 52.2], [0.48, 6.16, 50.22], [2.86, 6.91, 50.22], [0.49, 3.72, 50.23], [5.3, 2.93, 50.26], [1.71, 2.92, 48.26], [6.48, 6.92, 48.26], [4.08, 3.71, 48.26], [4.1, 6.15, 48.26], [5.31, 2.94, 46.28], [0.48, 3.7, 46.28], [2.88, 6.93, 46.28], [0.51, 6.14, 46.29], [4.11, 6.14, 44.3], [4.08, 3.7, 44.31], [6.49, 6.93, 44.31], [1.7, 2.93, 44.31], [0.5, 6.16, 42.33], [5.28, 0.49, 42.33], [0.48, 3.71, 42.33], [5.31, 2.92, 42.34], [1.71, 2.92, 40.35], [6.48, 6.92, 40.36], [4.08, 3.71, 40.36], [4.1, 6.15, 40.36], [5.31, 2.94, 38.38], [0.48, 3.7, 38.38], [2.88, 6.93, 38.37], [0.51, 6.14, 38.38], [4.05, 6.14, 36.39], [4.08, 3.71, 36.43], [6.42, 6.91, 36.4], [1.74, 2.93, 36.38], [0.34, 6.17, 34.33], [5.34, 0.54, 34.46], [0.48, 3.73, 34.42], [5.35, 2.95, 34.46], [1.98, 2.77, 32.56], [6.05, 6.88, 32.43], [4.27, 3.82, 32.44], [3.7, 6.18, 32.47], [0.37, 15.87, 54.49], [2.51, 16.73, 53.75], [4.98, 0.82, 53.69], [2.82, 19.15, 54.28], [6.5, 18.97, 52.21], [6.53, 16.53, 52.33], [1.65, 0.49, 52.23], [4.12, 15.81, 52.2], [2.88, 19.04, 50.22], [5.26, 0.48, 50.22], [2.89, 16.59, 50.23], [0.5, 15.81, 50.26], [4.11, 15.8, 48.26], [1.68, 0.48, 48.26], [6.49, 16.59, 48.26], [6.5, 19.03, 48.26], [0.5, 15.81, 46.28], [2.88, 16.58, 46.28], [5.28, 0.49, 46.28], [2.91, 19.02, 46.29], [6.51, 19.02, 44.3], [6.48, 16.58, 44.31], [1.68, 0.49, 44.31], [4.1, 15.81, 44.31], [2.9, 19.03, 42.33], [0.48, 13.36, 42.33], [2.88, 16.59, 42.33], [0.51, 15.8, 42.34], [4.11, 15.8, 40.35], [1.68, 0.48, 40.36], [6.49, 16.59, 40.36], [6.5, 19.03, 40.36], [0.5, 15.81, 38.38], [2.88, 16.58, 38.38], [5.28, 0.49, 38.37], [2.91, 19.02, 38.38], [6.55, 19.01, 36.4], [6.5, 16.57, 36.41], [1.72, 0.47, 36.41], [4.14, 15.81, 36.41], [3.07, 18.93, 34.52], [0.56, 13.38, 34.48], [3.01, 16.48, 34.34], [0.59, 15.8, 34.45], [4.11, 15.93, 32.17], [1.6, 0.39, 32.88], [6.48, 16.54, 32.52], [6.58, 18.96, 32.55], [2.77, 9.43, 54.49], [4.91, 10.29, 53.75], [0.18, 13.69, 53.69], [5.22, 12.71, 54.28], [1.69, 12.53, 52.21], [1.73, 10.09, 52.33], [4.05, 13.37, 52.23], [6.53, 9.37, 52.2], [5.28, 12.6, 50.22], [0.46, 13.35, 50.22], [5.29, 10.16, 50.23], [2.9, 9.37, 50.26], [6.51, 9.36, 48.26], [4.08, 13.36, 48.26], [1.68, 10.15, 48.26], [1.7, 12.59, 48.26], [2.9, 9.37, 46.28], [5.28, 10.14, 46.28], [0.48, 13.37, 46.28], [5.31, 12.58, 46.29], [1.71, 12.58, 44.3], [1.68, 10.14, 44.31], [4.08, 13.37, 44.31], [6.5, 9.37, 44.31], [5.31, 12.59, 42.33], [2.88, 6.92, 42.33], [5.28, 10.15, 42.33], [2.91, 9.36, 42.34], [6.51, 9.36, 40.35], [4.08, 13.36, 40.36], [1.68, 10.15, 40.36], [1.7, 12.59, 40.36], [2.9, 9.37, 38.38], [5.28, 10.14, 38.38], [0.48, 13.37, 38.37], [5.31, 12.58, 38.38], [1.75, 12.59, 36.44], [1.64, 10.16, 36.44], [4.12, 13.4, 36.42], [6.48, 9.36, 36.43], [5.39, 12.64, 34.46], [2.69, 6.9, 34.5], [5.14, 10.23, 34.57], [2.84, 9.32, 34.47], [6.43, 9.31, 32.74], [4.28, 13.48, 32.45], [1.57, 10.26, 32.62], [1.94, 12.61, 32.61]], "relaxed_positions_A": [[2.48, 18.68, 7.35], [4.63, 10.37, 7.21], [2.42, 6.29, 7.22], [2.98, 3.97, 7.88], [5.3, 15.63, 7.51], [4.66, 0.6, 7.95], [4.36, 12.81, 7.93], [2.75, 16.02, 8.04], [5.07, 2.86, 6.95], [2.02, 13.69, 7.35], [5.8, 6.84, 9.12], [1.23, 9.59, 9.3], [1.25, 2.77, 9.36], [1.19, 6.95, 9.38], [5.76, 9.68, 9.39], [1.43, 19.25, 9.76], [6.25, 16.29, 9.76], [6.12, 12.7, 9.88], [5.99, 19.05, 9.91], [1.54, 16.51, 10.33], [5.13, 3.63, 11.32], [2.16, 12.81, 11.49], [4.76, 6.54, 11.49], [2.56, 3.28, 11.6], [2.27, 10.16, 11.61], [2.17, 6.09, 11.64], [4.66, 13.39, 11.81], [4.6, 16.05, 11.76], [2.92, 0.42, 11.83], [4.71, 9.37, 11.81], [6.08, 18.99, 13.58], [0.73, 10.05, 13.69], [6.27, 6.39, 13.7], [6.08, 3.75, 13.72], [1.41, 15.77, 13.75], [1.29, 0.53, 13.82], [1.05, 12.89, 13.9], [6.03, 16.11, 13.97], [1.4, 3.17, 13.97], [5.69, 13.27, 14.14], [2.24, 6.83, 15.4], [4.87, 9.61, 15.59], [4.67, 2.9, 15.69], [4.79, 6.97, 15.76], [2.23, 9.67, 15.79], [4.98, 0.01, 15.93], [2.41, 16.63, 15.95], [2.53, 12.55, 16.02], [2.33, 19.27, 16.13], [4.96, 16.49, 16.31], [1.51, 3.61, 17.57], [5.8, 12.83, 17.74], [1.17, 6.45, 17.75], [6.15, 3.23, 17.82], [5.92, 10.19, 17.9], [5.79, 6.12, 17.97], [1.12, 13.41, 17.99], [0.93, 16.05, 18.01], [6.48, 0.39, 18.03], [1.12, 9.34, 18.14], [2.48, 18.99, 19.82], [4.33, 10.05, 19.93], [2.67, 6.39, 19.94], [2.48, 3.75, 19.96], [5.01, 15.77, 19.98], [4.89, 0.53, 20.06], [4.65, 12.89, 20.13], [2.43, 16.11, 20.2], [5.0, 3.17, 20.21], [2.09, 13.27, 20.38], [5.84, 6.83, 21.64], [1.27, 9.61, 21.83], [1.07, 2.9, 21.93], [1.19, 6.97, 22.0], [5.83, 9.67, 22.03], [1.38, 0.01, 22.17], [6.01, 16.63, 22.19], [6.14, 12.55, 22.26], [5.93, 19.27, 22.37], [1.36, 16.49, 22.55], [5.12, 3.61, 23.81], [2.2, 12.83, 23.98], [4.77, 6.45, 23.99], [2.55, 3.23, 24.06], [2.31, 10.19, 24.13], [2.19, 6.12, 24.21], [4.72, 13.41, 24.23], [4.53, 16.05, 24.25], [2.87, 0.39, 24.26], [4.73, 9.34, 24.37], [6.02, 19.03, 26.01], [0.9, 9.99, 26.29], [6.36, 6.42, 26.14], [6.07, 3.79, 26.21], [1.37, 15.82, 25.93], [1.25, 0.54, 26.28], [0.97, 13.04, 26.28], [6.06, 16.2, 26.39], [1.37, 3.16, 26.46], [5.63, 13.22, 26.62], [2.49, 6.55, 27.94], [5.04, 9.72, 28.08], [4.61, 2.84, 28.1], [4.95, 7.09, 28.21], [2.5, 10.32, 28.28], [4.82, 19.18, 28.34], [2.36, 16.47, 28.24], [2.28, 12.93, 28.53], [2.22, 19.17, 28.57], [4.92, 16.44, 28.68], [1.23, 3.24, 30.34], [5.24, 12.91, 30.41], [1.9, 5.88, 30.31], [5.65, 3.27, 30.43], [5.88, 10.43, 30.43], [6.37, 6.11, 30.23], [0.56, 13.67, 30.5], [0.78, 16.17, 30.18], [6.13, 0.55, 30.5], [1.27, 9.29, 30.39], [4.83, 2.92, 54.58], [-0.23, 3.78, 53.83], [2.24, 7.18, 53.78], [0.08, 6.19, 54.36], [3.76, 6.02, 52.29], [3.79, 3.57, 52.41], [6.11, 6.86, 52.31], [1.39, 2.86, 52.29], [0.14, 6.08, 50.31], [2.52, 6.84, 50.31], [0.15, 3.64, 50.31], [4.97, 2.85, 50.34], [1.37, 2.85, 48.34], [6.14, 6.85, 48.34], [3.75, 3.64, 48.35], [3.76, 6.08, 48.34], [4.97, 2.86, 46.37], [0.14, 3.63, 46.37], [2.54, 6.86, 46.36], [0.17, 6.06, 46.37], [3.77, 6.06, 44.39], [3.74, 3.63, 44.39], [6.15, 6.86, 44.39], [1.36, 2.86, 44.39], [0.17, 6.08, 42.41], [4.94, 0.41, 42.42], [0.14, 3.64, 42.41], [4.97, 2.85, 42.42], [1.37, 2.85, 40.44], [6.14, 6.85, 40.44], [3.75, 3.64, 40.44], [3.76, 6.08, 40.44], [4.97, 2.86, 38.46], [0.14, 3.63, 38.46], [2.54, 6.86, 38.46], [0.17, 6.06, 38.47], [3.71, 6.08, 36.46], [3.76, 3.64, 36.49], [6.09, 6.83, 36.48], [1.4, 2.85, 36.45], [0.02, 6.1, 34.4], [5.01, 0.42, 34.47], [0.19, 3.65, 34.45], [5.05, 2.85, 34.53], [1.71, 2.62, 32.6], [5.75, 6.86, 32.5], [3.99, 3.72, 32.53], [3.41, 6.09, 32.49], [0.03, 15.79, 54.58], [2.17, 16.65, 53.83], [4.64, 0.74, 53.78], [2.48, 19.07, 54.36], [6.16, 18.9, 52.29], [6.19, 16.45, 52.41], [1.31, 0.42, 52.31], [3.79, 15.73, 52.29], [2.54, 18.96, 50.31], [4.92, 0.4, 50.31], [2.55, 16.52, 50.31], [0.16, 15.73, 50.34], [3.77, 15.72, 48.34], [1.34, 0.41, 48.34], [6.15, 16.52, 48.35], [6.17, 18.96, 48.34], [0.17, 15.74, 46.37], [2.54, 16.51, 46.37], [4.95, 0.42, 46.36], [2.57, 18.94, 46.37], [6.17, 18.94, 44.39], [6.14, 16.5, 44.39], [1.35, 0.42, 44.39], [3.76, 15.74, 44.39], [2.57, 18.96, 42.41], [0.14, 13.29, 42.42], [2.54, 16.52, 42.41], [0.17, 15.72, 42.42], [3.77, 15.72, 40.44], [1.34, 0.41, 40.44], [6.15, 16.52, 40.44], [6.17, 18.96, 40.44], [0.17, 15.74, 38.46], [2.54, 16.51, 38.46], [4.95, 0.42, 38.46], [2.57, 18.94, 38.47], [6.19, 18.95, 36.48], [6.11, 16.5, 36.52], [1.37, 0.4, 36.49], [3.76, 15.73, 36.52], [2.72, 18.83, 34.64], [0.25, 13.4, 34.57], [2.55, 16.38, 34.48], [0.13, 15.82, 34.55], [3.7, 15.87, 32.43], [1.19, 0.19, 32.96], [6.16, 16.18, 32.37], [6.21, 18.68, 32.63], [2.43, 9.36, 54.58], [4.57, 10.21, 53.83], [-0.16, 13.62, 53.78], [4.88, 12.63, 54.36], [1.36, 12.46, 52.29], [1.39, 10.01, 52.41], [3.71, 13.29, 52.31], [6.19, 9.29, 52.29], [4.94, 12.52, 50.31], [0.12, 13.28, 50.31], [4.95, 10.08, 50.31], [2.57, 9.29, 50.34], [6.17, 9.28, 48.34], [3.74, 13.29, 48.34], [1.35, 10.08, 48.35], [1.36, 12.52, 48.34], [2.57, 9.3, 46.37], [4.94, 10.07, 46.37], [0.14, 13.3, 46.36], [4.97, 12.5, 46.37], [1.37, 12.5, 44.39], [1.34, 10.07, 44.39], [3.75, 13.3, 44.39], [6.17, 9.3, 44.39], [4.97, 12.52, 42.41], [2.54, 6.85, 42.42], [4.95, 10.08, 42.41], [2.57, 9.28, 42.42], [6.17, 9.28, 40.44], [3.74, 13.29, 40.44], [1.35, 10.08, 40.44], [1.36, 12.52, 40.44], [2.57, 9.3, 38.46], [4.94, 10.07, 38.46], [0.14, 13.3, 38.46], [4.97, 12.5, 38.47], [1.41, 12.51, 36.51], [1.31, 10.08, 36.5], [3.78, 13.32, 36.51], [6.14, 9.27, 36.49], [5.07, 12.58, 34.56], [2.37, 6.85, 34.54], [4.84, 10.17, 34.62], [2.52, 9.29, 34.49], [6.13, 9.3, 32.76], [3.97, 13.46, 32.57], [1.25, 10.3, 32.66], [1.61, 12.65, 32.65]], "largest_force_eV_per_A": 0.047}, "run_times": ["structure search with the learned potential PET-MAD and D3 (264 atoms): 1,299 s on 16 vCPUs (AMD EPYC).", "r²SCAN+rVV10 potentials and edges of a bulk crystal in our DFT code, 2 runs (8 to 30 atoms): 7 to 32 s each on 16 vCPUs (AMD EPYC, Intel Xeon).", "HSE06 band edges of a bulk crystal in our DFT code (30 atoms): 81 s on 60 vCPUs (Intel Xeon).", "HSE06 band edges of a bulk crystal in our DFT code (8 atoms): 28 s on 16 vCPUs (Intel Xeon).", "r²SCAN+rVV10 relaxation of a slab in our DFT code, 2 runs (264 atoms): 632 to 2,767 s each on 60 vCPUs (Intel Xeon).", "r²SCAN+rVV10 single point of a slab in our DFT code, 2 runs (264 atoms): 490 to 510 s each on 60 vCPUs (Intel Xeon).", "r²SCAN+rVV10 relaxation of a slab in our DFT code, 3 runs (120 to 144 atoms): 169 to 319 s each on 16 vCPUs (AMD EPYC, Intel Xeon).", "r²SCAN+rVV10 single point of a slab in our DFT code, 3 runs (120 to 144 atoms): 353 to 451 s each on 16 vCPUs (Intel Xeon).", "r²SCAN+rVV10 relaxation of a slab in our DFT code, with no result as it stopped with an error, 4 runs: 380 to 575 s each on 16 vCPUs (Intel Xeon)."]}